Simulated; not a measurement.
{"formula": "Sr3YIrO6", "space_group": "R-3c", "property": "infrared spectrum", "method": {"name": "r²SCAN, from the harmonic vibrations at Γ and the Born charges", "program": "dft", "known_error": "In our tests of r²SCAN on 200 measured infrared and Raman lines of 41 crystals, half of the frequencies were within 1.6% and nine in ten within 7%, soft ones worst, but no intensity was compared with a measurement."}, "notes": ["By symmetry, the optical modes are 4A1g + 10Eg, seen in Raman spectra alone; 6A2u + 11Eu, seen in infrared spectra alone; and 5A1u + 6A2g, seen in neither.", "Only a few kinds of bond are examined in naming a mode's motion, so it may also stretch others.", "The lines are at their harmonic, transverse frequencies. Stability away from Γ wasn't calculated. Intensities are areas, averaged over directions and for a mole of the formula as it's written. A relative one has the largest as 100, and is null where symmetry forbids the line. Brackets give the direction of the field that is absorbed. Only the main shares of the kinetic energy are given.", "The values leave out spin–orbit coupling.", "The remaining notes are on the crystal's structure and ground state.", "In our tests on compounds of Rh, Ir, Pd, Pt or Au with oxygen or a halogen, the gap in r²SCAN was typically 30 to 50% narrower than HSE06's, which may itself be too wide.", "With spin–orbit coupling a gap in r²SCAN is usually too narrow, so it needn't be nearer the real one than the gap without."], "structure": {"cell": {"a": 9.774, "c": 11.408}, "sites": [["Sr", "18e", 0.369, 0, 0.25], ["Y", "6a", 0, 0, 0.25], ["Ir", "6b", 0, 0, 0], ["O", "36f", 0.0224, 0.1793, 0.3869]], "relaxed_in": "r²SCAN", "starting_structure": "a guess, made by putting other elements into another crystal's structure, and relaxing or resizing it with learned potentials"}, "values": {"infrared_active_lines": 17, "strongest_line_cm-1": 394, "its_intensity_km_per_mol": 1767, "total_intensity_km_per_mol": 6415, "highest_polar_longitudinal_frequency_cm-1": 601, "lines": [{"frequency_cm-1": 107, "symmetry": "Eg", "relative_intensity": null, "raman_active": true, "kinetic_energy": "Sr 71%, Y 23%"}, {"frequency_cm-1": 115, "symmetry": "A2u (∥ c)", "relative_intensity": 1, "raman_active": false, "kinetic_energy": "Sr 84%"}, {"frequency_cm-1": 116, "symmetry": "A2g", "relative_intensity": null, "raman_active": false, "kinetic_energy": "Sr 91%"}, {"frequency_cm-1": 117, "symmetry": "Eu (⊥ c)", "relative_intensity": 0, "raman_active": false, "kinetic_energy": "Ir 76%, O 17%"}, {"frequency_cm-1": 122, "symmetry": "A1g", "relative_intensity": null, "raman_active": true, "kinetic_energy": "Sr 99%"}, {"frequency_cm-1": 124, "symmetry": "Eg", "relative_intensity": null, "raman_active": true, "kinetic_energy": "Sr 67%, Y 25%"}, {"frequency_cm-1": 124, "symmetry": "Eu (⊥ c)", "relative_intensity": 0, "raman_active": false, "kinetic_energy": "Sr 96%"}, {"frequency_cm-1": 130, "symmetry": "A2u (∥ c)", "relative_intensity": 6, "raman_active": false, "kinetic_energy": "Sr 69%, Ir 22%"}, {"frequency_cm-1": 145, "symmetry": "Eu (⊥ c)", "relative_intensity": 36, "raman_active": false, "kinetic_energy": "Ir 46%, Sr 42%"}, {"frequency_cm-1": 147, "symmetry": "A2g", "relative_intensity": null, "raman_active": false, "kinetic_energy": "Sr 79%"}, {"frequency_cm-1": 156, "symmetry": "Eg", "relative_intensity": null, "raman_active": true, "kinetic_energy": "Sr 89%"}, {"frequency_cm-1": 164, "symmetry": "A1u", "relative_intensity": null, "raman_active": false, "kinetic_energy": "Sr 65%, Ir 30%"}, {"frequency_cm-1": 168, "symmetry": "Eu (⊥ c)", "relative_intensity": 12, "raman_active": false, "kinetic_energy": "Sr 85%"}, {"frequency_cm-1": 181, "symmetry": "A1u", "relative_intensity": null, "raman_active": false, "kinetic_energy": "Ir 57%, Sr 34%"}, {"frequency_cm-1": 199, "symmetry": "A2g", "relative_intensity": null, "raman_active": false, "kinetic_energy": "O 89%"}, {"frequency_cm-1": 204, "symmetry": "Eu (⊥ c)", "relative_intensity": 1, "raman_active": false, "kinetic_energy": "Y 63%, Sr 27%"}, {"frequency_cm-1": 207, "symmetry": "Eg", "relative_intensity": null, "raman_active": true, "kinetic_energy": "Sr 68%, O 17%"}, {"frequency_cm-1": 217, "symmetry": "A1g", "relative_intensity": null, "raman_active": true, "kinetic_energy": "O 100%"}, {"frequency_cm-1": 226, "symmetry": "A2g", "relative_intensity": null, "raman_active": false, "kinetic_energy": "Y 44%, O 29%, Sr 27%"}, {"frequency_cm-1": 232, "symmetry": "A2u (∥ c)", "relative_intensity": 29, "raman_active": false, "kinetic_energy": "Y 60%, Ir 22%"}, {"frequency_cm-1": 245, "symmetry": "A2u (∥ c)", "relative_intensity": 0, "raman_active": false, "kinetic_energy": "O 95%"}, {"frequency_cm-1": 249, "symmetry": "Eg", "relative_intensity": null, "raman_active": true, "kinetic_energy": "O 94%"}, {"frequency_cm-1": 287, "symmetry": "A1u", "relative_intensity": null, "raman_active": false, "kinetic_energy": "O 98%"}, {"frequency_cm-1": 291, "symmetry": "Eu (⊥ c)", "relative_intensity": 11, "raman_active": false, "kinetic_energy": "O 91%"}, {"frequency_cm-1": 313, "symmetry": "Eg", "relative_intensity": null, "raman_active": true, "kinetic_energy": "O 88%"}, {"frequency_cm-1": 335, "symmetry": "Eu (⊥ c)", "relative_intensity": 17, "raman_active": false, "kinetic_energy": "O 92%"}, {"frequency_cm-1": 365, "symmetry": "Eg", "relative_intensity": null, "raman_active": true, "kinetic_energy": "O 88%"}, {"frequency_cm-1": 370, "symmetry": "Eg", "relative_intensity": null, "raman_active": true, "kinetic_energy": "O 94%"}, {"frequency_cm-1": 376, "symmetry": "Eu (⊥ c)", "relative_intensity": 0, "raman_active": false, "kinetic_energy": "O 95%"}, {"frequency_cm-1": 393, "symmetry": "A2g", "relative_intensity": null, "raman_active": false, "kinetic_energy": "O 73%, Y 26%"}, {"frequency_cm-1": 394, "symmetry": "A2u (∥ c)", "relative_intensity": 100, "raman_active": false, "kinetic_energy": "O 82%"}, {"frequency_cm-1": 406, "symmetry": "Eu (⊥ c)", "relative_intensity": 10, "raman_active": false, "kinetic_energy": "O 95%"}, {"frequency_cm-1": 463, "symmetry": "A2u (∥ c)", "relative_intensity": 19, "raman_active": false, "kinetic_energy": "O 87%", "motion": "stretches Ir–O"}, {"frequency_cm-1": 468, "symmetry": "A1g", "relative_intensity": null, "raman_active": true, "kinetic_energy": "O 100%"}, {"frequency_cm-1": 481, "symmetry": "A1u", "relative_intensity": null, "raman_active": false, "kinetic_energy": "O 89%", "motion": "stretches Ir–O"}, {"frequency_cm-1": 486, "symmetry": "Eu (⊥ c)", "relative_intensity": 64, "raman_active": false, "kinetic_energy": "O 88%", "motion": "stretches Ir–O"}, {"frequency_cm-1": 524, "symmetry": "Eu (⊥ c)", "relative_intensity": 56, "raman_active": false, "kinetic_energy": "O 91%", "motion": "stretches Ir–O"}, {"frequency_cm-1": 524, "symmetry": "A1u", "relative_intensity": null, "raman_active": false, "kinetic_energy": "O 100%"}, {"frequency_cm-1": 544, "symmetry": "Eg", "relative_intensity": null, "raman_active": true, "kinetic_energy": "O 100%", "motion": "stretches Ir–O"}, {"frequency_cm-1": 561, "symmetry": "Eg", "relative_intensity": null, "raman_active": true, "kinetic_energy": "O 99%", "motion": "stretches Ir–O"}, {"frequency_cm-1": 567, "symmetry": "A2g", "relative_intensity": null, "raman_active": false, "kinetic_energy": "O 99%", "motion": "stretches Ir–O"}, {"frequency_cm-1": 587, "symmetry": "A1g", "relative_intensity": null, "raman_active": true, "kinetic_energy": "O 100%", "motion": "stretches Ir–O"}]}, "ground_state": {"method": "r²SCAN", "program": "dft", "energy_above_hull_meV_per_atom": 0, "magnetic_order": "none"}, "notes_on_the_results": {"notes": ["The Born charges, as means over directions and each element's atoms, are 2.66 for Sr, 3.60 for Y, 0.93 for Ir and −2.08 for O. A line's dipole needn't follow from the mean Born charges, since their principal values run from 2.29 to 6.23 for Y and from −2.86 to −1.45 for O."]}, "run_times": {"this_property": ["r²SCAN DFPT Γ-point phonons, permittivity and Born charges with their ground state (22 atoms, 54 k-points, further k-points of its own for the field's response): 50 s on 16 vCPUs (AMD EPYC)."]}}